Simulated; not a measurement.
{"formula": "Ba2MgReN4", "space_group": "P2_1/m", "property": "Bader charges", "method": {"name": "r²SCAN, with Bader's analysis of the density", "program": "our DFT code", "known_error": "In our tests on over 100 crystals, our DFT code's and VASP's mean charges of an element differed by 0.01 e in the median, and by about 0.3 e at most, in perchlorates, where our DFT code's match a calculation with all the electrons."}, "notes": ["Sites are numbered by element in the order of the structure's list, and are given only where an element's atoms differ by 0.05 e or more.", "A Bader charge is not an oxidation state: in a salt it's usually smaller, and in an alloy it also counts how the atoms share the space.", "Our own script averages the atoms' charges, and gives any maximum of the density on a bond between two like atoms of a non-metal or metalloid to those atoms.", "Electrons between the atoms, as in an electride, count as an atom's unless the density has a maximum there.", "The values leave out spin–orbit coupling."], "values": {"mean_charges_e": {"Ba": 1.33, "Mg": 1.67, "Re": 2.05, "N": -1.6}, "charges_of_unlike_sites_e": {"N1": -1.62, "N2": -1.64, "N3": -1.56}, "mean_basin_volumes_Å3": {"Ba": 24.3, "Mg": 5.8, "Re": 13.1, "N": 17.2}}, "structure": {"cell": {"a": 6.601, "b": 6.109, "c": 7.017, "beta": 105.44}, "sites": [["Ba", "2e", 0.2085, 0.25, 0.4268], ["Ba", "2e", 0.221, 0.25, 0.9304], ["Mg", "2e", 0.6785, 0.25, 0.2957], ["Re", "2e", 0.694, 0.25, 0.7961], ["N", "2e", 0.8484, 0.25, 0.0625], ["N", "2e", 0.8533, 0.25, 0.6103], ["N", "4f", 0.4702, 0.5061, 0.2467]], "relaxed_in": "r²SCAN", "starting_structure": "a guess, made by putting other elements into another crystal's structure, and relaxing or resizing it with learned potentials"}, "ground_state": {"method": "r²SCAN", "program": "our DFT code", "energy_above_hull_meV_per_atom": 30, "magnetic_order": "none"}, "run_times": {"this_property": ["Our DFT code, r²SCAN single point with Bader charges (16 atoms, 336 k-points): 29 s on 16 vCPUs (Intel Xeon)."]}}